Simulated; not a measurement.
{"title": "Ordered monolayers of R–PO(OH)₂ (R = 1H,1H,2H,2H-perfluorohexyl) on bare Co(0001)", "method": "Plane-wave PAW DFT in VASP 6.6.1, at 0 K with no vibrations. rev-vdW-DF2 relaxed the structures, and r²SCAN+rVV10, optB88-vdW and BEEF-vdW are single points on those. The three vdW-DFs use VASP's recommended PAW datasets at 500 eV, and r²SCAN+rVV10 harder ones at 600 eV. The single points have real-space projectors, a dipole correction and on a metal a finer mesh of k-points than the relaxations. Smearing is Gaussian, of 0.15 eV on a metal and otherwise 0.03, and energies are extrapolated to none. At each density, rigid molecules with extended chains were packed from random starts, the learned potential PET-MAD-S with D3 relaxed and varied the best of those, and DFT relaxed the lowest few. The free molecule is the lowest of up to four conformers, with its chain extended. A second search on the potential began from the lowest arrangements of the heads and their protons that it had found with ethyl tails. The face is a ferromagnet, with collinear spins.", "known_errors": "This kind of calculation missed our marks against measured monolayers, each of which was compared at its measured density, or else at the one with the lowest energy per molecule. For 33 layers the change of work function was off by 0.5 to 0.6 eV (69 to 87%, by the functional), mostly too negative, which is about as poor as guessing one value. Only 8 of those were measured from a clean face, and there rev-vdW-DF2 was off by 0.4 eV (56%). The tilts of 22 were off by 23° (109%), mostly too large. The thicknesses of 13 were off by 18%, and the densities of 18 by 19%, both mostly too small. The energies are unchecked. A second, harder search of 55 random layers found a packing over 0.1 eV lower for 3 of them, by up to 0.3 eV (16%). It moved their changes of work function, which depend strongly on the packing, by about 0.14 eV (12%) on average, and by up to 1.6 eV. Finer k-points moved 16 layers' energies by at most 0.02 eV (0.3% on average). The layer is a perfect crystal with at most three molecules in its cell, on a flat face. So small a cell can space the heads unevenly, which overstates a layer's crowding. A real layer has disordered chains, domains and pinholes, and may rebuild the face, as thiolates do on Cu, Ag and Au by binding adatoms. The search started from the stated form of the head, with acidic protons free to move, so another form may be lower. No barrier to forming the layer, or to its falling apart, was calculated. The energies leave out the entropy that a gas loses on binding, and any solvent, so they don't by themselves say which density forms. ", "face": {"name": "bare Co(0001)", "made": "The slab was cut from the bulk crystal, with 4 atomic layers. The lowest 2 are held at the bulk's places. It keeps the lattice constants of r²SCAN+rVV10, and was relaxed again in each layer's own cell."}, "molecule": {"formula": "C₆H₆F₉O₃P", "smiles": "OP(=O)(O)CCC(F)(F)C(F)(F)C(F)(F)C(F)(F)F", "R": "1H,1H,2H,2H-perfluorohexyl"}, "equation": "R–PO(OH)₂ → RPO₃H* + ½ H₂", "notation": "* marks what is on the face, and a negative energy is downhill from the clean face and the gas. A tilt is from the face's normal, and the thickness runs from the clean face's highest atom to each molecule's highest, both other than H, and is averaged over the cell's molecules. The change of work function is that of the vacuum level over the face, against that under the slab. The change of moment is the whole cell's spin less the clean slab's, and is uncertain by about 0.2 μB, a third of a thiolate's.", "layers": [{"molecules_per_nm²": 3.81, "area_per_molecule_Å²": 26.3, "molecules_in_the_cell": 2, "k_points": "4×8, and 3×6 in r²SCAN+rVV10", "energy_of_the_equation_per_molecule_eV": {"rev-vdW-DF2": -2.13, "r²SCAN+rVV10": -2.42, "optB88-vdW": -2.54, "BEEF-vdW": -1.67}, "energy_per_area_in_rev-vdW-DF2_eV_per_nm²": -8.1, "change_of_work_function_eV": {"rev-vdW-DF2": -0.32, "r²SCAN+rVV10": -0.37, "optB88-vdW": -0.26, "BEEF-vdW": -0.11}, "change_of_moment_per_molecule_μB": {"rev-vdW-DF2": -0.1, "r²SCAN+rVV10": 0.4, "optB88-vdW": -0.1, "BEEF-vdW": -0.1}, "work_function_of_the_clean_slab_eV": {"rev-vdW-DF2": 5.23, "r²SCAN+rVV10": 5.12, "optB88-vdW": 5.23, "BEEF-vdW": 5.14}, "tilt_of_each_tail_degrees": [34, 29], "thickness_Å": 10.6, "gauche_bonds_within_the_cell's_tails": 0, "each_molecule's_bonds_to_the_face_Å": ["O–Co 2.08, O–Co 2.16, O–Co 2.33", "O–Co 2.01, O–Co 2.08, O–Co 2.12"], "packings_relaxed_with_the_potential": 240, "DFT's_other_packings_above_it_eV_per_molecule": [0.02, 0.13, 0.16]}, {"molecules_per_nm²": 3.17, "area_per_molecule_Å²": 31.5, "molecules_in_the_cell": 1, "k_points": "7×9, and 5×6 in r²SCAN+rVV10", "energy_of_the_equation_per_molecule_eV": {"rev-vdW-DF2": -2.0, "r²SCAN+rVV10": -2.21, "optB88-vdW": -2.41, "BEEF-vdW": -1.67}, "energy_per_area_in_rev-vdW-DF2_eV_per_nm²": -6.3, "change_of_work_function_eV": {"rev-vdW-DF2": -0.23, "r²SCAN+rVV10": -0.28, "optB88-vdW": -0.16, "BEEF-vdW": -0.06}, "change_of_moment_per_molecule_μB": {"rev-vdW-DF2": 0.0, "r²SCAN+rVV10": 0.6, "optB88-vdW": 0.0, "BEEF-vdW": 0.1}, "work_function_of_the_clean_slab_eV": {"rev-vdW-DF2": 5.23, "r²SCAN+rVV10": 5.14, "optB88-vdW": 5.23, "BEEF-vdW": 5.14}, "tilt_of_each_tail_degrees": [48], "thickness_Å": 9.7, "gauche_bonds_within_the_cell's_tails": 0, "each_molecule's_bonds_to_the_face_Å": ["O–Co 1.97, O–Co 2.03"], "packings_relaxed_with_the_potential": 237, "DFT's_other_packings_above_it_eV_per_molecule": [0.02, 0.02]}, {"molecules_per_nm²": 2.72, "area_per_molecule_Å²": 36.8, "molecules_in_the_cell": 1, "k_points": "7×7, and 5×5 in r²SCAN+rVV10", "energy_of_the_equation_per_molecule_eV": {"rev-vdW-DF2": -1.82, "r²SCAN+rVV10": -2.1, "optB88-vdW": -2.16, "BEEF-vdW": -1.48}, "energy_per_area_in_rev-vdW-DF2_eV_per_nm²": -5.0, "change_of_work_function_eV": {"rev-vdW-DF2": -1.13, "r²SCAN+rVV10": -1.2, "optB88-vdW": -1.08, "BEEF-vdW": -0.96}, "change_of_moment_per_molecule_μB": {"rev-vdW-DF2": 0.0, "r²SCAN+rVV10": 0.7, "optB88-vdW": 0.0, "BEEF-vdW": 0.1}, "work_function_of_the_clean_slab_eV": {"rev-vdW-DF2": 5.23, "r²SCAN+rVV10": 5.1, "optB88-vdW": 5.23, "BEEF-vdW": 5.14}, "tilt_of_each_tail_degrees": [42], "thickness_Å": 9.4, "gauche_bonds_within_the_cell's_tails": 0, "each_molecule's_bonds_to_the_face_Å": ["O–Co 2.07, O–Co 2.11, O–Co 2.12"], "packings_relaxed_with_the_potential": 232, "DFT's_other_packings_above_it_eV_per_molecule": [0.03, 0.19]}], "between_the_densities": {"molecules_per_nm²_with_the_lowest_energy_per_molecule": {"rev-vdW-DF2": 3.81, "r²SCAN+rVV10": 3.81, "optB88-vdW": 3.81, "BEEF-vdW": 3.81}, "one_density_is_within_0.05_eV_of_the_lowest_in_every_method": true, "energy_of_each_added_molecule_eV": {"from 2.72 to 3.17 per nm²": {"rev-vdW-DF2": -3.1, "r²SCAN+rVV10": -2.9, "optB88-vdW": -3.9, "BEEF-vdW": -2.8}, "from 3.17 to 3.81 per nm²": {"rev-vdW-DF2": -2.8, "r²SCAN+rVV10": -3.5, "optB88-vdW": -3.2, "BEEF-vdW": -1.7}}, "note": "An added molecule's energy is a small difference between two layers, which magnifies their errors several times."}, "structure_of_one_layer": {"molecules_per_nm²": 3.17, "cell_Å": [[-1.232, 6.4, 0.0], [-4.927, 0.0, 0.0], [0.0, 0.0, 36.0]], "atoms_Å": ["Co -2.46 1.42 1.00 held", "Co -1.23 0.71 3.00 held", "Co -2.45 1.41 5.04", "Co -1.26 0.74 7.09", "Co -3.69 3.56 1.00 held", "Co -2.46 2.84 3.00 held", "Co -3.69 3.55 5.02", "Co -2.48 2.85 6.94", "Co -4.93 5.69 1.00 held", "Co -3.69 4.98 3.00 held", "Co -4.94 5.68 5.03", "Co -3.69 4.97 6.94", "Co -4.93 1.42 1.00 held", "Co -3.69 0.71 3.00 held", "Co -4.95 1.42 5.04", "Co -3.71 0.72 6.91", "Co -1.23 3.56 1.00 held", "Co -4.93 2.84 3.00 held", "Co -1.24 3.57 5.04", "Co -4.92 2.83 6.94", "Co -2.46 5.69 1.00 held", "Co -1.23 4.98 3.00 held", "Co -2.45 5.70 5.08", "Co -1.20 4.96 7.05", "O 0.27 -1.39 9.00", "P -0.30 -0.21 9.81", "O -1.44 0.56 9.11", "O 0.88 0.77 10.23", "C -1.03 -0.86 11.32", "C -0.12 -1.81 12.12", "C -1.00 -2.77 12.90", "F -1.95 -2.08 13.63", "F -1.68 -3.59 12.03", "C -0.21 -3.68 13.90", "F 0.75 -4.34 13.18", "F 0.40 -2.87 14.81", "C -1.04 -4.75 14.67", "F -2.04 -4.14 15.37", "F -1.59 -5.62 13.77", "C -0.25 -5.62 15.70", "F -1.10 -6.53 16.23", "F 0.76 -6.29 15.10", "F 0.25 -4.87 16.70", "H 1.77 0.66 9.80", "H -1.39 -0.02 11.93", "H -1.92 -1.41 10.95", "H 0.51 -2.42 11.45", "H 0.53 -1.25 12.81"]}, "run_times": ["rev-vdW-DF2 relaxation of a molecule in VASP, with the learned potential PET-MAD-S choosing the steps, 4 runs (25 atoms): 534 to 1,368 s each on 32 vCPUs (AMD EPYC, Intel Xeon).", "single points of a molecule in VASP, in rev-vdW-DF2, optB88-vdW, BEEF-vdW (25 atoms): 725 s on 32 vCPUs (AMD EPYC).", "single points of a molecule in VASP, in r²SCAN+rVV10 (25 atoms): 370 s on 32 vCPUs (AMD EPYC).", "rev-vdW-DF2 relaxation of a molecule in VASP, with the learned potential PET-MAD-S choosing the steps (2 atoms): 160 s on 8 vCPUs (AMD EPYC).", "single points of a molecule in VASP, in rev-vdW-DF2, optB88-vdW, BEEF-vdW (2 atoms): 206 s on 8 vCPUs (AMD EPYC).", "single points of a molecule in VASP, in r²SCAN+rVV10 (2 atoms): 183 s on 8 vCPUs (AMD EPYC).", "search over packings with the learned potential PET-MAD-S and D3, 6 runs (64 to 88 atoms): 522 to 1,286 s each on 32 vCPUs (AMD EPYC, Intel Xeon).", "rev-vdW-DF2 relaxation in VASP, with the learned potential PET-MAD-S choosing the steps, 7 runs (52 to 88 atoms): 6,505 to 14,531 s each on 32 vCPUs (AMD EPYC).", "rev-vdW-DF2 relaxation in VASP, with the learned potential PET-MAD-S choosing the steps, 9 runs (24 to 48 atoms): 1,816 to 10,766 s each on 16 vCPUs (AMD EPYC).", "single points in VASP, in rev-vdW-DF2, optB88-vdW, BEEF-vdW, with spin, 6 runs (24 to 88 atoms): 3,136 to 13,919 s each on 32 vCPUs (AMD EPYC, Intel Xeon).", "single points in VASP, in r²SCAN+rVV10, with spin, 6 runs (24 to 88 atoms): 3,907 to 21,094 s each on 32 vCPUs (AMD EPYC, Intel Xeon).", "search over packings with the learned potential PET-MAD-S and D3, 12 runs (36 to 52 atoms): 282 to 727 s each on 16 vCPUs (AMD EPYC, Intel Xeon)."]}